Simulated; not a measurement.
{"reaction": "Cu(P(CH3)3)Cp + AlCl3 → Cu(P(CH3)3)Cl + AlCpCl2", "what": "Exchange of ligands in the gas: Cp on Cu changes places with Cl on the Al of AlCl3.", "abbreviations": {"Cp": "cyclopentadienyl, C5H5"}, "about": "One reaction of two uncharged molecules in the gas. The first is a precursor for atomic layer or chemical vapour deposition, a fragment of one or the product of its earlier exchanges, and the other a co-reactant, etchant, by-product or radical that it may meet. Such reactions run where doses overlap, and are only analogues of those on a surface. The reaction was listed by rule, so the same pair may react faster in another way, and its molecules may never have been made. Each is taken as a monomer, though some, such as BH3 and many of Al's, dimerise. Formulas show which atoms are joined, and no multiple bonds.", "method": {"program": "PySCF 2.15.1, in Gaussian basis sets with density fitting. Elements beyond Kr have scalar-relativistic core potentials, and lighter ones no relativity.", "search": "The learned potential OrbMol-v2 searched each molecule's shapes, conformers and spins. It sought the path from random guesses with the bonds half made, and by drawing the free molecules together, and followed each saddle down on both sides. Isomers of one complex are taken to interconvert freely.", "structures": "The lowest few forms of each molecule and the lowest path's saddles were relaxed in ωB97X-D3(BJ), in def2-TZVP with def2-SVP on C and H. So were that path's intermediates, and the reactants' complex and the deepest one where the potential binds them by over 34 kJ/mol, in one whole spin. That functional also gave the harmonic vibrations (by finite differences), the dipoles, the Mayer bond orders and the Hirshfeld charges, whose free atoms are spherical, spin-restricted Hartree–Fock ones.", "energies": "Single points on those structures in def2-TZVPD, with no counterpoise correction. ωB97M-V is the main method, and each molecule has the spin that is lowest in it. Open shells are unrestricted, and so is a singlet saddle, pair's complex or molecule with a partly filled d shell, where ωB97X-D3(BJ) finds that lower. Those states were tested for stability only in that functional, from which the others start. The d⁰ molecules of Cr, Ru and Os were tested too, unless a doubt says otherwise, but are taken as open shells only where all four functionals prefer that by 8 kJ/mol or more, since exact exchange favours it. Other singlet molecules are restricted and untested. r²SCAN has no exact exchange, and usually puts barriers too low. Spin–orbit coupling is left out, but for the levels of free O, OH and halogen atoms, which are from separate first-order PBE0 runs in our DFT code.", "thermal_terms": "Ideal gases at 1 bar, of rigid rotors with unscaled harmonic vibrations, each in one conformer. The entropy of modes under about 100 cm⁻¹ is damped by Grimme's formula. All the methods share these terms.", "rates": "Transition-state theory from the free reactants over each saddle, with Eckart's tunnelling. That is in series with their meeting, as hard spheres 5 Å across, and with the products' parting, by detailed balance with such a meeting (or for a single product, with its falling apart at kT/h). They're forward rates, in the limit of high pressure, with any complex in a steady state. An error of 10 kJ/mol changes one eightfold at 300 °C. The shared entropies' error can be tenfold too, and isn't in the spread."}, "known_errors": ["Against measurements on small molecules, ωB97M-V missed three of our five marks. Its reaction enthalpies are off by 7 kJ/mol on average (8%) in 27 cases with no transition metal, which passed, and by 20 (24%) in 14 with one, which missed. Its 16 rates of abstraction are off threefold on average, which passed. Its 12 other rates are off twentyfold, and their changes between like cases by 106%, which missed. The worst are its only two of transition metals: Ti(NMe2)4 with NH3 is ten million times too slow, for no known reason, and Fe(CO)4 with H2, which changes spin, 20,000 times too fast. Its 20 activation energies are off by 7 kJ/mol (42%), which missed. In that order CCSD(T), which lacks that Ti case, is off by 6%, 16%, elevenfold, eightfold and 21%. Four more cases have no calculated rate. Nearly all the rates are of silanes and germanes, and none is of Mo, W, Ru, Rh or Ir, nor of an exchange between centres, a silylation, an addition to an oxo or a transfer of O.", "In 47 random cases with a rate, most of them small, a separate search from other random starts gave one over ten times higher in 1 (2%), by 300,000 times, and over ten times lower in 2.", "DFT refines only the potential's lowest saddle for a stage, unless that fails. "], "molecules": {"Cu(P(CH3)3)Cp": {"spin": "singlet", "reacting_bonds": ["Cu–C 2.22 Å, order 0.27; summed over that group's 5 donor atoms, 1.34"], "charges_e": ["Cu +0.28"], "dipole_D": 5.79, "symmetry_number": 1}, "AlCl3": {"spin": "singlet", "reacting_bonds": ["Al–Cl 2.07 Å, order 1.27"], "charges_e": ["Al +0.54"], "dipole_D": 0.0, "symmetry_number": 6}, "Cu(P(CH3)3)Cl": {"spin": "singlet", "reacting_bonds": ["Cu–Cl 2.11 Å, order 0.97"], "charges_e": ["Cu +0.21"], "dipole_D": 9.49, "symmetry_number": 3}, "AlCpCl2": {"spin": "singlet", "reacting_bonds": ["Al–C 2.19 Å, order 0.47; summed over that group's 5 donor atoms, 2.18"], "charges_e": ["Al +0.46"], "dipole_D": 4.17, "symmetry_number": 1}}, "reaction_enthalpy_at_298_K_kJ_mol": {"ωB97M-V": 0.6, "PW6B95-D3(BJ)": -5.3, "PBE0-D3(BJ)": -7.1, "r²SCAN-D4": 9.3, "range": "16.4 kJ/mol, of values near zero", "signs": "differ"}, "of_which_zero_point_kJ_mol": 3.7, "ωB97M-V_reaction_free_energy_at_1_bar_kJ_mol": {"100 °C": -2.2, "200 °C": -3.1, "300 °C": -3.9, "400 °C": -4.7}, "paths": [{"whole_spin": "singlet", "tries": 88, "path": "The lowest found. A lower one may exist.", "stages": [{"no_barrier": "On the potential the free reactants can fall together into an intermediate with both the old and the new bonds with no barrier. ωB97X-D3(BJ) single points at 23 places on that approach, from +4 to -187 kJ/mol over those molecules in their lowest spins, show none over 4 kJ/mol, though one between two of them wouldn't show, and that functional and basis tend to bind more than ωB97M-V does."}, {"no_barrier": "On the potential the free products can fall together into an intermediate with both the old and the new bonds with no barrier. ωB97X-D3(BJ) single points at 26 places on that approach, from +3 to -168 kJ/mol over those molecules in their lowest spins, show none over 4 kJ/mol, though one between two of them wouldn't show, and that functional and basis tend to bind more than ωB97M-V does."}], "lowest_complexes_found": [{"what": "an intermediate with both the old and the new bonds", "enthalpy_over_the_free_reactants_at_298_K_kJ_mol": {"ωB97M-V": -137.1, "PW6B95-D3(BJ)": -141.6, "PBE0-D3(BJ)": -146.6, "r²SCAN-D4": -131.8, "range": "14.8 kJ/mol, 11% of their mean size", "signs": "agree"}, "entropy_at_298_K_J_mol_K": -178.7, "parting": ["Cu–C 2.24 Å, order 0.33; summed over that group's 5 donor atoms, 0.73", "Al–Cl 2.18 Å, order 0.83"], "forming": ["Cu–Cl 2.41 Å, order 0.37", "Al–C 2.04 Å, order 0.70; summed over that group's 5 donor atoms, 0.91"], "charge_on_the_first_reactants_atoms_e": 0.34}, {"what": "the reactants' complex", "enthalpy_over_the_free_reactants_at_298_K_kJ_mol": {"ωB97M-V": -109.3, "PW6B95-D3(BJ)": -109.3, "PBE0-D3(BJ)": -113.7, "r²SCAN-D4": -105.6, "range": "8.1 kJ/mol, 7% of their mean size", "signs": "agree"}, "entropy_at_298_K_J_mol_K": -163.6, "parting": ["Cu–C 2.19 Å, order 0.33; summed over that group's 5 donor atoms, 1.13", "Al–Cl 2.11 Å, order 1.13"], "forming": ["Cu–Cl 5.19 Å, order 0.00", "Al–C 2.13 Å, order 0.51; summed over that group's 5 donor atoms, 0.68"], "charge_on_the_first_reactants_atoms_e": 0.43}]}], "rates": {"no_saddle": "The methods enter only by the reaction's free energy, so their agreement says nothing of the rate's error.", "°C": [100, 200, 300, 400], "log10_rate_constant_cm3_per_molecule_and_s": {"ωB97M-V": [-9.8, -9.7, -9.7, -9.6], "PW6B95-D3(BJ)": [-9.6, -9.6, -9.6, -9.5], "PBE0-D3(BJ)": [-9.6, -9.6, -9.6, -9.5], "r²SCAN-D4": [-10.6, -10.3, -10.1, -10.0], "range": [1.0, 0.7, 0.5, 0.5]}, "ωB97M-V_log10_chance_per_collision": [-0.2, -0.2, -0.2, -0.2], "ωB97M-V_limited_at_300_°C_by": "the reactants' meeting, so this is only a ceiling, and the need to line up can make the real rate far lower"}, "doubts": ["Some of these results are doubtful; see the notes after them."], "notes_on_the_results": {"doubts": ["At 100 °C and 1 bar a complex's free energy in ωB97M-V is 67 kJ/mol under both the free reactants' and the products'. So once collisions have cooled it the pair can be held there, and the products may come far more slowly than this rate, which counts only free reactants."]}, "run_times": ["search over shapes, conformers and spins, with the learned potential OrbMol-v2, 4 runs (4 to 24 atoms): 13 to 81 s each on 4 vCPUs (AMD EPYC).", "ωB97X-D3(BJ) relaxations and vibrations, and single points in four functionals, in PySCF, 3 runs (13 to 24 atoms): 547 to 1,854 s each on 8 vCPUs (AMD EPYC, Intel Xeon).", "ωB97X-D3(BJ) relaxations and vibrations, and single points in four functionals, in PySCF (4 atoms): 68 s on 4 vCPUs (AMD EPYC).", "search for a reaction's path, with the learned potential OrbMol-v2 (28 atoms): 1,463 s on 16 vCPUs (AMD EPYC).", "ωB97X-D3(BJ) single points along a path, and a saddle search from its top, in PySCF (28 atoms): 21,843 s on 16 vCPUs (AMD EPYC).", "ωB97X-D3(BJ) single points along a path, in PySCF (28 atoms): 1,117 s on 16 vCPUs (Intel Xeon).", "ωB97X-D3(BJ) relaxation of a complex, its vibrations, and single points in four functionals, in PySCF, 2 runs (28 atoms): 5,753 to 16,024 s each on 16 vCPUs (AMD EPYC, Intel Xeon)."]}